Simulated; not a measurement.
{"series": "added HX (3.7 per nm², or 2 for each (1×1) cell of the unreconstructed face), on bare monoclinic WO₃(001)", "what_changes": "the halogen X", "about": "These values are gathered from the members' own records, and the series may have further members that aren't given here. A pair of members is compared in the methods that have both. The methods disagree on it if two put it in opposite orders, each by more than any stated margin, and it's otherwise too close to tell if one is within that margin. Signs are counted likewise. A percentage is null where the mean size is within the margin. Agreement between methods doesn't show that they're right.", "quantities": [{"quantity": "the mean energy of HX(g) → HX(surface, split or whole), in eV", "methods_and_checks": ["r²SCAN+rVV10, on the lowest structures that a search on learned potentials and DFT's relaxations found. A mean or a change counts from the starting surface. RPBE, rev-vdW-DF2 and HSE06 are single points on the r²SCAN+rVV10 structures and lattice, and of those only rev-vdW-DF2 has dispersion. The cell keeps the untreated lattice, so a modified layer can be strained. Energies have no zero-point, thermal or spin–orbit terms, and none is a barrier. These values haven't been checked against measurements."], "members": [{"member": "F", "note": "The added atoms lie on the surface, and break none of its back bonds. Still whole: 0 of the 4 HF. Formed, and still on the surface: 2 H₂O (2 bonded to an atom of the surface).", "r²SCAN+rVV10": -1.07, "RPBE": -0.18, "rev-vdW-DF2": -0.85, "HSE06": -0.62}, {"member": "Cl", "note": "The added atoms lie on the surface, and break none of its back bonds. Still whole: 0 of the 4 HCl.", "r²SCAN+rVV10": -0.93, "RPBE": 0.11, "rev-vdW-DF2": -0.75, "HSE06": -0.43}, {"member": "Br", "note": "The added atoms lie on the surface, and break none of its back bonds. Still whole: 0 of the 4 HBr.", "r²SCAN+rVV10": -1.0, "RPBE": 0.07, "rev-vdW-DF2": -0.81, "HSE06": -0.48}], "agreement": {"margin": 0.03, "all methods": {"on_each_member's_sign": {"agree": 1, "disagree": 2}, "on_each_pair's_order": {"agree": 3, "disagree": 0}}, "RPBE against r²SCAN+rVV10": {"on_each_member's_sign": {"agree": 1, "disagree": 2}, "on_each_pair's_order": {"agree": 3, "disagree": 0}, "mean_difference": 1.0, "mean_absolute_difference_as_percent_of_the_mean_size": 100.0, "mean_absolute_difference_in_changes_between_members_as_percent_of_their_mean_size": 128.6}, "rev-vdW-DF2 against r²SCAN+rVV10": {"on_each_member's_sign": {"agree": 3, "disagree": 0}, "on_each_pair's_order": {"agree": 3, "disagree": 0}, "mean_difference": 0.197, "mean_absolute_difference_as_percent_of_the_mean_size": 19.7, "mean_absolute_difference_in_changes_between_members_as_percent_of_their_mean_size": 28.6}, "HSE06 against r²SCAN+rVV10": {"on_each_member's_sign": {"agree": 3, "disagree": 0}, "on_each_pair's_order": {"agree": 3, "disagree": 0}, "mean_difference": 0.49, "mean_absolute_difference_as_percent_of_the_mean_size": 49.0, "mean_absolute_difference_in_changes_between_members_as_percent_of_their_mean_size": 50.0}}}, {"quantity": "the rise of the vacuum level over the slab's inside, in eV", "methods_and_checks": ["r²SCAN+rVV10, on the lowest structures that a search on learned potentials and DFT's relaxations found. A mean or a change counts from the starting surface. RPBE, rev-vdW-DF2 and HSE06 are single points on the r²SCAN+rVV10 structures and lattice, and of those only rev-vdW-DF2 has dispersion. The cell keeps the untreated lattice, so a modified layer can be strained. Energies have no zero-point, thermal or spin–orbit terms, and none is a barrier. These values haven't been checked against measurements."], "members": [{"member": "F", "r²SCAN+rVV10": 0.09, "RPBE": 0.09, "rev-vdW-DF2": 0.07, "HSE06": 0.13}, {"member": "Cl", "r²SCAN+rVV10": 0.48, "RPBE": 0.49, "rev-vdW-DF2": 0.41, "HSE06": 0.53}, {"member": "Br", "r²SCAN+rVV10": 0.46, "RPBE": 0.44, "rev-vdW-DF2": 0.33, "HSE06": 0.51}], "agreement": {"margin": 0.03, "all methods": {"on_each_member's_sign": {"agree": 3, "disagree": 0}, "on_each_pair's_order": {"agree": 2, "disagree": 0, "too_close_to_tell": 1}}, "RPBE against r²SCAN+rVV10": {"on_each_member's_sign": {"agree": 3, "disagree": 0}, "on_each_pair's_order": {"agree": 2, "disagree": 0, "too_close_to_tell": 1}, "mean_difference": -0.00333, "mean_absolute_difference_as_percent_of_the_mean_size": 2.9, "mean_absolute_difference_in_changes_between_members_as_percent_of_their_mean_size": 7.7}, "rev-vdW-DF2 against r²SCAN+rVV10": {"on_each_member's_sign": {"agree": 3, "disagree": 0}, "on_each_pair's_order": {"agree": 2, "disagree": 0, "too_close_to_tell": 1}, "mean_difference": -0.0733, "mean_absolute_difference_as_percent_of_the_mean_size": 21.4, "mean_absolute_difference_in_changes_between_members_as_percent_of_their_mean_size": 28.2}, "HSE06 against r²SCAN+rVV10": {"on_each_member's_sign": {"agree": 3, "disagree": 0}, "on_each_pair's_order": {"agree": 2, "disagree": 0, "too_close_to_tell": 1}, "mean_difference": 0.0467, "mean_absolute_difference_as_percent_of_the_mean_size": 13.6, "mean_absolute_difference_in_changes_between_members_as_percent_of_their_mean_size": 2.6}}}, {"quantity": "the energy to take off WO₂X₂(g), in eV", "methods_and_checks": ["r²SCAN+rVV10. Each value is one local removal from the lowest structure that a search found, with ligands from within 5 Å. What stays behind was only relaxed, so a value is an upper bound, and can jump by several eV between members with the atom that was within reach and how well its hole heals. All the methods share those structures, so their agreement doesn't make such a jump a trend in etching. None has been checked against a measurement. RPBE, rev-vdW-DF2 and HSE06 are single points on the r²SCAN+rVV10 structures and lattice, and of those only rev-vdW-DF2 has dispersion. The cell keeps the untreated lattice, so a modified layer can be strained. Energies have no zero-point, thermal or spin–orbit terms, and none is a barrier."], "members": [{"member": "F", "note": "Bonds cut: 5 W–O and 1 W–F. It had 3 of its 4 ligands, and took 1 from other atoms.", "r²SCAN+rVV10": 4.36, "RPBE": 0.92, "rev-vdW-DF2": 3.56, "HSE06": 2.82}, {"member": "Cl", "note": "Bonds cut: 6 W–O and 2 W–Cl. It had 2 of its 4 ligands, and took 2 from other atoms.", "r²SCAN+rVV10": 4.14, "RPBE": 0.61, "rev-vdW-DF2": 3.47, "HSE06": 2.51}, {"member": "Br", "note": "Bonds cut: 6 W–O and 2 W–Br. It had 2 of its 4 ligands, and took 2 from other atoms.", "r²SCAN+rVV10": 4.17, "RPBE": 0.63, "rev-vdW-DF2": 3.53, "HSE06": 2.5}], "agreement": {"margin": 0.03, "all methods": {"on_each_member's_sign": {"agree": 3, "disagree": 0}, "on_each_pair's_order": {"agree": 1, "disagree": 0, "too_close_to_tell": 2}}, "RPBE against r²SCAN+rVV10": {"on_each_member's_sign": {"agree": 3, "disagree": 0}, "on_each_pair's_order": {"agree": 2, "disagree": 0, "too_close_to_tell": 1}, "mean_difference": -3.5, "mean_absolute_difference_as_percent_of_the_mean_size": 83.0, "mean_absolute_difference_in_changes_between_members_as_percent_of_their_mean_size": 45.5}, "rev-vdW-DF2 against r²SCAN+rVV10": {"on_each_member's_sign": {"agree": 3, "disagree": 0}, "on_each_pair's_order": {"agree": 1, "disagree": 0, "too_close_to_tell": 2}, "mean_difference": -0.703, "mean_absolute_difference_as_percent_of_the_mean_size": 16.7, "mean_absolute_difference_in_changes_between_members_as_percent_of_their_mean_size": 72.7}, "HSE06 against r²SCAN+rVV10": {"on_each_member's_sign": {"agree": 3, "disagree": 0}, "on_each_pair's_order": {"agree": 2, "disagree": 0, "too_close_to_tell": 1}, "mean_difference": -1.61, "mean_absolute_difference_as_percent_of_the_mean_size": 38.2, "mean_absolute_difference_in_changes_between_members_as_percent_of_their_mean_size": 59.1}}}, {"quantity": "the energy to take off H₂O(g), in eV", "methods_and_checks": ["r²SCAN+rVV10. Each value is one local removal from the lowest structure that a search found, with ligands from within 5 Å. What stays behind was only relaxed, so a value is an upper bound, and can jump by several eV between members with the atom that was within reach and how well its hole heals. All the methods share those structures, so their agreement doesn't make such a jump a trend in etching. None has been checked against a measurement. RPBE, rev-vdW-DF2 and HSE06 are single points on the r²SCAN+rVV10 structures and lattice, and of those only rev-vdW-DF2 has dispersion. The cell keeps the untreated lattice, so a modified layer can be strained. Energies have no zero-point, thermal or spin–orbit terms, and none is a barrier."], "members": [{"member": "F", "note": "Bonds cut: 1 W–O. It had 2 of its 2 ligands already.", "r²SCAN+rVV10": 1.39, "RPBE": 0.5, "rev-vdW-DF2": 1.2, "HSE06": 0.98}, {"member": "Cl", "note": "Bonds cut: 2 W–O and 2 O–H. It had none of its 2 ligands, and took 2 from other atoms.", "r²SCAN+rVV10": 2.38, "RPBE": 1.21, "rev-vdW-DF2": 2.12, "HSE06": 1.9}, {"member": "Br", "note": "Bonds cut: 2 W–O and 2 O–H. It had none of its 2 ligands, and took 2 from other atoms.", "r²SCAN+rVV10": 2.33, "RPBE": 1.28, "rev-vdW-DF2": 2.09, "HSE06": 1.93}], "agreement": {"margin": 0.03, "all methods": {"on_each_member's_sign": {"agree": 3, "disagree": 0}, "on_each_pair's_order": {"agree": 2, "disagree": 1}}, "RPBE against r²SCAN+rVV10": {"on_each_member's_sign": {"agree": 3, "disagree": 0}, "on_each_pair's_order": {"agree": 2, "disagree": 1}, "mean_difference": -1.04, "mean_absolute_difference_as_percent_of_the_mean_size": 51.0, "mean_absolute_difference_in_changes_between_members_as_percent_of_their_mean_size": 28.3}, "rev-vdW-DF2 against r²SCAN+rVV10": {"on_each_member's_sign": {"agree": 3, "disagree": 0}, "on_each_pair's_order": {"agree": 2, "disagree": 0, "too_close_to_tell": 1}, "mean_difference": -0.23, "mean_absolute_difference_as_percent_of_the_mean_size": 11.3, "mean_absolute_difference_in_changes_between_members_as_percent_of_their_mean_size": 7.1}, "HSE06 against r²SCAN+rVV10": {"on_each_member's_sign": {"agree": 3, "disagree": 0}, "on_each_pair's_order": {"agree": 2, "disagree": 0, "too_close_to_tell": 1}, "mean_difference": -0.43, "mean_absolute_difference_as_percent_of_the_mean_size": 21.1, "mean_absolute_difference_in_changes_between_members_as_percent_of_their_mean_size": 8.1}}}]}